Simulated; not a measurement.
{"material": "F-43m InAs(110) on Cmcm CaPtO₃(110)", "family": "junctions of semiconductors and insulators", "design": {"substrate": "CaPtO3", "film": "InAs", "fit": 1}, "method": "One abrupt interface between two stoichiometric slabs in vacuum, at 0 K, with the film strained to the substrate. Each crystal was relaxed beforehand in r²SCAN+rVV10 in VASP. The learned potential PET-MAD ranked its faces and endings, and with D3 chose the arrangement, and but for a ferromagnet set the film's thinning and inner displacements and each slab's far face, which DFT holds as they are. r²SCAN+rVV10 in our DFT code (PAW, 480 eV, dipole correction) relaxed up to 6 Å on each side of the interface, and the same atoms of each slab alone, for up to three pairs of endings. The values are those of the pair with the highest work of separation less what its two cuts cost in the potential. Band edges are those of the unstrained bulk crystals in HSE06, plus any spin–orbit shift from r²SCAN in VASP, lined up by the atoms' potentials in each slab's middle, and followed to the interface along any field there.", "check_against_measurements": {"summary": "The valence offsets were compared with published measurements on 103 pairs, whatever face was measured, and the conduction offsets on 40, many of them derived from measured gaps. They were 0.91 and 0.93 eV off (root mean square). Half of the valence offsets were within 0.38 eV, but 19 missed by over 1 eV, and the worst by 3.9 eV. Sorted afterwards, those with a face that is said to be made neutral by a partly filled plane, or with a warning of a field, did no better than predicting no change, and those with a gap of over 6 eV were about 1.2 eV off. The work and the dipole are unchecked. About a fifth of the library was added after this comparison: most of its magnets, ordered alloys and semimetals, every crystal of over 24 atoms, and those with Pr, Nd or a noble gas.", "properties": {"valence offset": {"bar": "missed, with a mean error in a change of 0.92 eV, against a bar of 0.35 and 1.76 for predicting no change", "least_change_taken_as_resolved": "0.95 eV"}, "conduction offset": {"bar": "missed, with a mean error in a change of 0.70 eV, against a bar of 0.35 and 1.42 for predicting no change", "least_change_taken_as_resolved": "0.95 eV"}}}, "known_limit": "Where a line on other endings gives only their values, their warnings weren't printed. Such an ending may have a field, charge in its bands, next to no gap or rearranged atoms, as about half of those in a test of junctions did. Our DFT code often warns that a k-mesh, which is shifted off Γ, lacks the crystal's symmetry. For 107 bulk crystals with that warning, the HSE06 gaps were within 0.1 eV of VASP's. Its effect on the slabs is untested.", "warnings": ["Nothing tests whether the two crystals would react, or whether this interface could be grown. Other faces, endings or oxygen contents can give very different values."], "caution": "Some of these results are doubtful; see the notes after them.", "substrate": {"formula": "CaPtO3", "space_group": "Cmcm", "lattice_lengths_A": [3.142, 9.849, 7.357], "face": "(110)", "cells_in_the_ending": 1, "outer_planes_before_relaxing": "O₂, Ca at 0.4 Å, Pt₂O at 1.0 Å, O at 1.4 Å", "hse06_gap_eV": 3.11, "spin_orbit_coupling_included": true, "bare_ionisation_energy_eV": 6.28, "bare_electron_affinity_eV": 3.17}, "film": {"formula": "InAs", "space_group": "F-43m", "lattice_lengths_A": [6.088, 6.088, 6.088], "face": "(110)", "cells_in_the_ending": 1, "outer_planes_before_relaxing": "InAs, InAs at 2.2 Å", "hse06_gap_eV": 0.29, "spin_orbit_coupling_included": true, "bare_ionisation_energy_eV": 5.08, "bare_electron_affinity_eV": 4.79}, "fit": "3 cells of InAs(110) on 2 of CaPtO₃(110), with [1-1-2] along [001], in 76.1 Å² and 226 atoms; the film is strained by −1.3% and −2.0% in the plane and +1.4% along its normal", "values": {"valence_offset_eV": -0.06, "conduction_offset_eV": -2.88, "work_of_separation_J_per_m2": 1.75, "shortest_distance_across_A": 1.8, "interface_dipole_eV": -1.27, "alignment": "between types I and II, as the two valence edges are nearly level"}, "standard_errors": {"valence_offset_eV": 0.2, "conduction_offset_eV": 0.2}, "definitions": {"valence_offset_eV": "The film's valence edge less the substrate's.", "conduction_offset_eV": "The film's conduction edge less the substrate's.", "work_of_separation_J_per_m2": "The energy to part the interface into two relaxed slabs, with the film still strained.", "shortest_distance_across_A": "The shortest distance between an atom of the substrate and one of the film.", "interface_dipole_eV": "How far joining raises the film's levels against the substrate's, from where a common vacuum level puts them.", "standard_errors": "Rough allowances for tied endings, a field in a slab or charge in r²SCAN's bands. They aren't statistical, and leave out the method's own error."}, "search": ["the learned potential PET-MAD, with D3's dispersion, relaxed 48 placings of 2 pairs of endings, and has a work of separation of 1.80 J/m² for this one", "CaPtO₃ ends, before relaxing and in one cell of its face, in O₂, Ca at 0.4 Å, Pt₂O at 1.0 Å, O at 1.4 Å", "InAs ends, before relaxing and in one cell of its face, in InAs, InAs at 2.2 Å"], "other_endings": ["in the same DFT with CaPtO₃ ending in O, O at 0.8 Å, Ca at 1.1 Å, Pt₂O at 1.8 Å, which ranks 0.24 J/m² behind: valence offset +0.31 eV, conduction offset −2.51 eV, dipole −1.37 eV and work of separation 1.68 J/m²"], "bonding": "shortest distance across 1.80 Å (As–O, the film's atom first); contacts within 1.17 times their covalent radii and 0.7 Å of both atoms' shortest: As–O 1.3 per nm² at 1.80 Å, In–O 6.6 per nm² at 2.00–2.21 Å, As–Pt 2.6 per nm² at 2.49–2.60 Å, In–Pt 1.3 per nm² at 2.56 Å, As–Ca 2.6 per nm² at 3.03–3.07 Å", "structure": {"cell_A": [[0.0, 7.357, 0.0], [-10.338, 0.0, 0.0], [0.0, 0.0, 60.48]], "symbols": "O O Ca O Pt Pt O Ca O O O O Ca O Pt Pt O Ca O O O O Ca O Pt Pt O Ca O O O O Ca O Pt Pt O Ca O O O O Ca O Pt Pt O Ca O O O O Ca O Pt Pt O Ca O O O O Ca O Pt Pt O Ca O O O O Ca O Pt Pt O Ca O O O O Ca O Pt Pt O Ca O O O O Ca O Pt Pt O Ca O O O O Ca O Pt Pt O Ca O O O O Ca O Pt Pt O Ca O O O O Ca O Pt Pt O Ca O O O O Ca O Pt Pt O Ca O O O O Ca O Pt Pt O Ca O O O O Ca O Pt Pt O Ca O O In As In As In As In As In As In As In As In As In As In As In As In As In As In As In As In As In As In As In As In As In As In As In As In As In As In As In As In As In As In As In As In As In As", "substrate_atoms": 160, "positions_from_the_learned_potential_A": [[-1.87, 7.21, 6.86], [-1.87, 3.85, 6.86], [-0.74, 1.85, 7.29], [-3.98, 5.52, 7.58], [-3.35, 3.72, 8.04], [-3.35, 7.33, 8.04], [-2.69, 1.85, 8.34], [-0.92, 5.53, 8.31], [-0.05, 0.32, 9.08], [-0.05, 3.36, 9.08], [-2.92, 7.06, 9.96], [-2.92, 3.98, 9.96], [-1.7, 1.84, 10.32], [-0.19, 5.52, 10.63], [-4.61, 3.68, 11.0], [-4.61, 7.36, 11.0], [-3.84, 1.84, 11.27], [-2.2, 5.52, 11.69], [-1.13, 0.35, 12.11], [-1.13, 3.33, 12.11], [-3.88, 7.01, 12.88], [-3.88, 4.03, 12.88], [-2.73, 1.84, 13.25], [-1.17, 5.52, 13.75], [-0.39, 3.68, 14.0], [-0.39, 0.0, 14.0], [-4.78, 1.84, 14.24], [-3.23, 5.52, 14.74], [-2.08, 0.35, 15.11], [-2.08, 3.33, 15.11], [-4.83, 7.01, 15.88], [-4.83, 4.03, 15.88], [-3.68, 1.84, 16.24], [-2.13, 5.52, 16.74], [-1.35, 3.68, 16.99], [-1.35, 0.0, 16.99], [-0.57, 1.84, 17.24], [-4.18, 5.52, 17.73], [-3.04, 0.35, 18.1], [-3.04, 3.33, 18.1], [-0.62, 7.01, 18.87], [-0.62, 4.03, 18.87], [-4.64, 1.84, 19.24], [-3.08, 5.52, 19.73], [-2.3, 3.68, 19.98], [-2.3, 0.0, 19.98], [-1.52, 1.84, 20.23], [-5.14, 5.52, 20.73], [-3.99, 0.35, 21.09], [-3.99, 3.33, 21.09], [-1.57, 7.01, 21.87], [-1.57, 4.03, 21.87], [-0.42, 1.84, 22.23], [-4.04, 5.52, 22.73], [-3.26, 3.68, 22.98], [-3.26, 0.0, 22.98], [-2.48, 1.84, 23.22], [-0.92, 5.52, 23.72], [-4.95, 0.35, 24.09], [-4.95, 3.33, 24.09], [-2.5, 7.01, 24.85], [-2.54, 4.01, 24.84], [-1.38, 1.83, 25.21], [-4.96, 5.49, 25.68], [-4.21, 3.67, 25.98], [-4.24, 7.34, 25.95], [-3.47, 1.82, 26.19], [-1.83, 5.51, 26.69], [-0.72, 0.35, 27.09], [-0.78, 3.31, 26.96], [-3.45, 7.01, 27.81], [-3.44, 4.0, 27.89], [-2.33, 1.83, 28.12], [-0.73, 5.54, 28.75], [-5.06, 3.68, 29.06], [-5.0, 7.27, 29.1], [-4.26, 1.79, 29.49], [-2.74, 5.66, 29.63], [-1.8, 0.4, 29.99], [-1.63, 3.53, 30.36], [-7.04, 7.21, 6.86], [-7.04, 3.85, 6.86], [-5.91, 1.85, 7.29], [-9.15, 5.52, 7.58], [-8.52, 3.72, 8.04], [-8.52, 7.33, 8.04], [-7.86, 1.85, 8.34], [-6.09, 5.53, 8.31], [-5.22, 0.32, 9.08], [-5.22, 3.36, 9.08], [-8.09, 7.06, 9.96], [-8.09, 3.98, 9.96], [-6.87, 1.84, 10.32], [-5.36, 5.52, 10.63], [-9.78, 3.68, 11.0], [-9.78, 7.36, 11.0], [-9.01, 1.84, 11.27], [-7.37, 5.52, 11.69], [-6.3, 0.35, 12.11], [-6.3, 3.33, 12.11], [-9.04, 7.01, 12.88], [-9.04, 4.03, 12.88], [-7.9, 1.84, 13.25], [-6.34, 5.52, 13.75], [-5.56, 3.68, 14.0], [-5.56, 0.0, 14.0], [-9.95, 1.84, 14.24], [-8.4, 5.52, 14.74], [-7.25, 0.35, 15.11], [-7.25, 3.33, 15.11], [-10.0, 7.01, 15.88], [-10.0, 4.03, 15.88], [-8.85, 1.84, 16.24], [-7.3, 5.52, 16.74], [-6.52, 3.68, 16.99], [-6.52, 0.0, 16.99], [-5.74, 1.84, 17.24], [-9.35, 5.52, 17.73], [-8.21, 0.35, 18.1], [-8.21, 3.33, 18.1], [-5.78, 7.01, 18.87], [-5.78, 4.03, 18.87], [-9.81, 1.84, 19.24], [-8.25, 5.52, 19.73], [-7.47, 3.68, 19.98], [-7.47, 0.0, 19.98], [-6.69, 1.84, 20.23], [-10.31, 5.52, 20.73], [-9.16, 0.35, 21.09], [-9.16, 3.33, 21.09], [-6.74, 7.01, 21.87], [-6.74, 4.03, 21.87], [-5.59, 1.84, 22.23], [-9.21, 5.52, 22.73], [-8.43, 3.68, 22.98], [-8.43, 0.0, 22.98], [-7.65, 1.84, 23.22], [-6.09, 5.52, 23.72], [-10.12, 0.35, 24.09], [-10.12, 3.33, 24.09], [-7.73, 7.01, 24.84], [-7.69, 4.02, 24.86], [-6.58, 1.85, 25.24], [-10.14, 5.51, 25.7], [-9.39, 3.67, 25.97], [-9.39, 7.36, 25.98], [-8.64, 1.83, 26.28], [-6.99, 5.55, 26.65], [-6.02, 0.33, 26.8], [-5.86, 3.32, 27.14], [-8.69, 7.01, 27.9], [-8.68, 3.98, 27.86], [-7.52, 1.71, 28.32], [-5.8, 5.49, 28.68], [-10.29, 3.69, 29.06], [-10.34, 0.06, 29.08], [-9.54, 1.87, 29.44], [-7.89, 5.47, 29.52], [-6.78, 0.11, 29.99], [-6.86, 3.35, 30.09], [-4.23, 2.58, 52.87], [-3.26, 4.88, 53.62], [-3.97, 5.88, 51.26], [-6.58, 5.91, 51.13], [-3.99, 2.23, 48.95], [-3.15, 4.72, 49.02], [-3.97, 5.89, 46.81], [-6.58, 5.91, 46.81], [-3.97, 2.21, 44.63], [-3.13, 4.69, 44.63], [-3.97, 5.89, 42.45], [-3.13, 1.01, 42.45], [-3.97, 2.21, 40.26], [-3.13, 4.69, 40.26], [-3.97, 5.89, 38.08], [-6.58, 5.91, 38.08], [-3.89, 2.14, 35.83], [-3.18, 4.65, 35.82], [-4.0, 5.75, 33.57], [-6.53, 6.23, 33.97], [-2.8, 1.82, 31.15], [-4.35, 3.9, 31.53], [-0.78, 5.04, 52.87], [-10.15, 7.33, 53.62], [-0.52, 0.98, 51.26], [-3.14, 1.01, 51.13], [-0.54, 4.68, 48.95], [-10.05, 7.17, 49.02], [-0.52, 0.98, 46.81], [-3.13, 1.01, 46.81], [-0.52, 4.66, 44.63], [-10.03, 7.14, 44.63], [-0.52, 0.98, 42.45], [-10.03, 3.46, 42.45], [-0.52, 4.66, 40.26], [-10.03, 7.14, 40.26], [-0.52, 0.98, 38.08], [-3.13, 1.01, 38.08], [-0.6, 4.65, 35.96], [-10.01, 7.08, 35.92], [-0.44, 0.68, 33.63], [-3.03, 0.82, 33.58], [-10.31, 4.34, 31.56], [-9.7, 6.97, 31.44], [-7.67, 0.13, 52.87], [-6.71, 2.42, 53.62], [-7.42, 3.43, 51.26], [-10.03, 3.46, 51.13], [-7.43, 7.14, 48.95], [-6.6, 2.26, 49.02], [-7.42, 3.44, 46.81], [-10.03, 3.46, 46.81], [-7.42, 7.11, 44.63], [-6.58, 2.23, 44.63], [-7.42, 3.44, 42.45], [-6.58, 5.91, 42.45], [-7.42, 7.11, 40.26], [-6.58, 2.23, 40.26], [-7.42, 3.44, 38.08], [-10.03, 3.46, 38.08], [-7.45, 7.34, 36.12], [-6.51, 2.39, 35.86], [-7.63, 3.89, 34.0], [-10.14, 3.26, 33.86], [-7.13, 0.37, 31.96], [-6.53, 2.93, 31.81]], "relaxed_positions_A": [[-1.87, 7.21, 6.86], [-1.87, 3.85, 6.86], [-0.74, 1.85, 7.29], [-3.98, 5.52, 7.58], [-3.35, 3.72, 8.04], [-3.35, 7.33, 8.04], [-2.69, 1.85, 8.34], [-0.92, 5.53, 8.31], [-0.05, 0.32, 9.08], [-0.05, 3.36, 9.08], [-2.92, 7.06, 9.96], [-2.92, 3.98, 9.96], [-1.7, 1.84, 10.32], [-0.19, 5.52, 10.63], [-4.61, 3.68, 11.0], [-4.61, 7.36, 11.0], [-3.84, 1.84, 11.27], [-2.2, 5.52, 11.69], [-1.13, 0.35, 12.11], [-1.13, 3.33, 12.11], [-3.88, 7.01, 12.88], [-3.88, 4.03, 12.88], [-2.73, 1.84, 13.25], [-1.17, 5.52, 13.75], [-0.39, 3.68, 14.0], [-0.39, 0.0, 14.0], [-4.78, 1.84, 14.24], [-3.23, 5.52, 14.74], [-2.08, 0.35, 15.11], [-2.08, 3.33, 15.11], [-4.83, 7.01, 15.88], [-4.83, 4.03, 15.88], [-3.68, 1.84, 16.24], [-2.13, 5.52, 16.74], [-1.35, 3.68, 16.99], [-1.35, 0.0, 16.99], [-0.57, 1.84, 17.24], [-4.18, 5.52, 17.73], [-3.04, 0.35, 18.1], [-3.04, 3.33, 18.1], [-0.62, 7.01, 18.87], [-0.62, 4.03, 18.87], [-4.64, 1.84, 19.24], [-3.08, 5.52, 19.73], [-2.3, 3.68, 19.98], [-2.3, 0.0, 19.98], [-1.52, 1.84, 20.23], [-5.14, 5.52, 20.73], [-3.99, 0.35, 21.09], [-3.99, 3.33, 21.09], [-1.57, 7.01, 21.87], [-1.57, 4.03, 21.87], [-0.42, 1.84, 22.23], [-4.04, 5.52, 22.73], [-3.26, 3.68, 22.98], [-3.26, 0.0, 22.98], [-2.48, 1.84, 23.22], [-0.92, 5.52, 23.72], [-4.95, 0.35, 24.09], [-4.95, 3.33, 24.09], [-2.5, 7.0, 24.85], [-2.55, 4.02, 24.85], [-1.38, 1.83, 25.19], [-4.97, 5.5, 25.69], [-4.21, 3.67, 25.97], [-4.23, 7.35, 25.95], [-3.46, 1.82, 26.19], [-1.83, 5.51, 26.67], [-0.71, 0.36, 27.1], [-0.77, 3.3, 26.96], [-3.44, 7.01, 27.8], [-3.44, 4.01, 27.89], [-2.32, 1.83, 28.08], [-0.72, 5.54, 28.72], [-5.06, 3.7, 29.05], [-5.0, 7.28, 29.08], [-4.25, 1.81, 29.47], [-2.74, 5.67, 29.57], [-1.79, 0.41, 29.97], [-1.61, 3.52, 30.33], [-7.04, 7.21, 6.86], [-7.04, 3.85, 6.86], [-5.91, 1.85, 7.29], [-9.15, 5.52, 7.58], [-8.52, 3.72, 8.04], [-8.52, 7.33, 8.04], [-7.86, 1.85, 8.34], [-6.09, 5.53, 8.31], [-5.22, 0.32, 9.08], [-5.22, 3.36, 9.08], [-8.09, 7.06, 9.96], [-8.09, 3.98, 9.96], [-6.87, 1.84, 10.32], [-5.36, 5.52, 10.63], [-9.78, 3.68, 11.0], [-9.78, 7.36, 11.0], [-9.01, 1.84, 11.27], [-7.37, 5.52, 11.69], [-6.3, 0.35, 12.11], [-6.3, 3.33, 12.11], [-9.04, 7.01, 12.88], [-9.04, 4.03, 12.88], [-7.9, 1.84, 13.25], [-6.34, 5.52, 13.75], [-5.56, 3.68, 14.0], [-5.56, 0.0, 14.0], [-9.95, 1.84, 14.24], [-8.4, 5.52, 14.74], [-7.25, 0.35, 15.11], [-7.25, 3.33, 15.11], [-10.0, 7.01, 15.88], [-10.0, 4.03, 15.88], [-8.85, 1.84, 16.24], [-7.3, 5.52, 16.74], [-6.52, 3.68, 16.99], [-6.52, 0.0, 16.99], [-5.74, 1.84, 17.24], [-9.35, 5.52, 17.73], [-8.21, 0.35, 18.1], [-8.21, 3.33, 18.1], [-5.78, 7.01, 18.87], [-5.78, 4.03, 18.87], [-9.81, 1.84, 19.24], [-8.25, 5.52, 19.73], [-7.47, 3.68, 19.98], [-7.47, 0.0, 19.98], [-6.69, 1.84, 20.23], [-10.31, 5.52, 20.73], [-9.16, 0.35, 21.09], [-9.16, 3.33, 21.09], [-6.74, 7.01, 21.87], [-6.74, 4.03, 21.87], [-5.59, 1.84, 22.23], [-9.21, 5.52, 22.73], [-8.43, 3.68, 22.98], [-8.43, 0.0, 22.98], [-7.65, 1.84, 23.22], [-6.09, 5.52, 23.72], [-10.12, 0.35, 24.09], [-10.12, 3.33, 24.09], [-7.73, 7.0, 24.84], [-7.69, 4.03, 24.86], [-6.58, 1.85, 25.23], [-10.15, 5.52, 25.7], [-9.39, 3.67, 25.97], [-9.39, 7.36, 25.98], [-8.62, 1.84, 26.27], [-6.99, 5.57, 26.64], [-6.0, 0.36, 26.83], [-5.84, 3.31, 27.16], [-8.68, 7.01, 27.89], [-8.65, 4.0, 27.84], [-7.51, 1.72, 28.29], [-5.81, 5.5, 28.65], [-10.27, 3.69, 29.03], [-10.32, 0.06, 29.08], [-9.51, 1.88, 29.44], [-7.9, 5.48, 29.47], [-6.79, 0.13, 29.98], [-6.85, 3.36, 30.09], [-4.25, 2.59, 52.86], [-3.29, 4.88, 53.6], [-4.0, 5.89, 51.24], [-6.61, 5.91, 51.12], [-4.01, 2.24, 48.94], [-3.18, 4.72, 49.0], [-4.0, 5.89, 46.8], [-6.61, 5.91, 46.8], [-4.0, 2.21, 44.61], [-3.16, 4.69, 44.61], [-4.0, 5.89, 42.43], [-3.16, 1.01, 42.43], [-4.0, 2.21, 40.25], [-3.16, 4.69, 40.25], [-4.0, 5.89, 38.07], [-6.61, 5.91, 38.07], [-3.91, 2.11, 35.77], [-3.2, 4.64, 35.86], [-4.03, 5.72, 33.59], [-6.56, 6.21, 33.96], [-2.81, 1.83, 31.09], [-4.3, 3.96, 31.53], [-0.81, 5.04, 52.86], [-10.18, 7.33, 53.6], [-0.55, 0.98, 51.24], [-3.16, 1.01, 51.12], [-0.57, 4.69, 48.94], [-10.07, 7.17, 49.0], [-0.55, 0.99, 46.8], [-3.16, 1.01, 46.8], [-0.55, 4.66, 44.61], [-10.05, 7.14, 44.61], [-0.55, 0.99, 42.43], [-10.05, 3.46, 42.43], [-0.55, 4.66, 40.25], [-10.05, 7.14, 40.25], [-0.55, 0.99, 38.07], [-3.16, 1.01, 38.07], [-0.62, 4.67, 35.94], [-10.04, 7.11, 35.91], [-0.48, 0.7, 33.59], [-3.09, 0.8, 33.55], [-10.29, 4.33, 31.5], [-9.73, 6.96, 31.45], [-7.7, 0.13, 52.86], [-6.73, 2.43, 53.6], [-7.44, 3.44, 51.24], [-10.05, 3.46, 51.12], [-7.46, 7.14, 48.94], [-6.63, 2.27, 49.0], [-7.44, 3.44, 46.8], [-10.05, 3.46, 46.8], [-7.44, 7.12, 44.61], [-6.61, 2.24, 44.61], [-7.44, 3.44, 42.43], [-6.61, 5.91, 42.43], [-7.44, 7.12, 40.25], [-6.61, 2.24, 40.25], [-7.44, 3.44, 38.07], [-10.05, 3.46, 38.07], [-7.46, 7.34, 36.08], [-6.54, 2.4, 35.83], [-7.67, 3.87, 33.92], [-10.19, 3.27, 33.85], [-7.18, 0.34, 31.93], [-6.46, 2.91, 31.78]], "largest_force_eV_per_A": 0.02}, "notes_on_the_results": {"warnings": ["Alone, the slab of CaPtO₃ has states deep in its gap, as a face that isn't fully reconstructed does. Its bare levels, the dipole and the work may therefore be far from a real surface's.", "r²SCAN all but closes InAs's gap, so its edges are less sure.", "In r²SCAN's narrower gaps the two crystals' bands overlap, so charge that passes between them may make the offsets too small.", "The interface has rearranged, moving an atom of As in InAs by 1.4 Å. The work includes that, and another search could end elsewhere."]}, "run_times": ["structure search with the learned potential PET-MAD and D3 (226 atoms): 891 s on 16 vCPUs (AMD EPYC).", "r²SCAN+rVV10 potentials and edges of a bulk crystal in our DFT code, 2 runs (2 to 10 atoms): 4 to 5 s each on 16 vCPUs (AMD EPYC).", "HSE06 band edges of a bulk crystal in our DFT code, 2 runs (2 to 10 atoms): 6 s each on 16 vCPUs (AMD EPYC).", "r²SCAN+rVV10 relaxation of a slab in our DFT code, 5 runs (66 to 226 atoms): 64 to 1,095 s each on 16 vCPUs (AMD EPYC).", "r²SCAN+rVV10 single point of a slab in our DFT code, 5 runs (66 to 226 atoms): 61 to 643 s each on 16 vCPUs (AMD EPYC)."]}